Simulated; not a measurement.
{"series": "Wet etching by NH₂O⁻, with 3 further water molecules: Si–CH₃, with OH or F on the centre", "what_changes": "the number of F groups on the centre", "about": "These values are gathered from the members' own records, and the series may have further members that aren't given here. A pair of members is compared in the methods that have both. The methods disagree on it if two put it in opposite orders, each by more than any stated margin, and it's otherwise too close to tell if one is within that margin. Signs are counted likewise. A percentage is null where the mean size is within the margin. Agreement between methods doesn't show that they're right.", "quantities": [{"quantity": "the free-energy barrier at 25 °C, in kJ/mol, as the largest rise from the separate reactants, their complex or an intermediate", "methods_and_checks": ["Each cluster is a free molecule, whose name gives the bond that breaks after a dash, or as atoms 1 and 2 of its SMILES, and one step's rate isn't a film's etch rate. The functionals' values are def2-TZVPD single points by PySCF 2.15.1, in SMD water unless another continuum is named, on B3LYP-D4's structures, which a learned potential proposed, and with B3LYP-D4's vibrations. Any CCSD(T) is Psi4 1.11's DLPNO, with MP2's correction to the basis limit and ωB97M-V's solvation. The separate reactants are the cluster alone, and the etchant with its waters, each at 1 mol/L but for water, which is pure. Every method's barrier is along the path whose top is the lowest found by ωB97M-V, though it may start from a minimum beside that path, and every method's highest free energy is on that same path, which needn't be the lowest by the other methods. These calculations missed their check against measurements. ωB97M-V's barriers are 13 kJ/mol (17%) off on average for molecules in water, and order 49 of 53 clearly different pairs rightly, but its differences are about as far off as the measured ones are large. Against films' etch rates it's 27 kJ/mol (30%) off for Si, Ge and their compounds, and 44 (54%) too low for metals' oxides. It orders only 24 of 35 clear pairs of films rightly, and wrongly makes nitride faster than silica in dilute HF, and Ge slower than Si in H₂O₂."], "members": [{"member": "Si(OH)₃–CH₃", "note": "Associative. Its record lists a doubt.", "ωB97M-V": 136.2, "PBE0-D3(BJ)": 144.2, "r²SCAN-D4": 138.5, "LC-ωPBE-D3(BJ)": 145.6, "CCSD(T)": 138.9, "ωB97M-V in C-PCM": 139.3}, {"member": "Si(OH)₂F–CH₃", "note": "Associative. Its record lists a doubt.", "ωB97M-V": 144.1, "PBE0-D3(BJ)": 150.6, "r²SCAN-D4": 138.5, "LC-ωPBE-D3(BJ)": 147.7, "CCSD(T)": 154.9, "ωB97M-V in C-PCM": 151.6}, {"member": "Si(OH)F₂–CH₃", "note": "Associative.", "ωB97M-V": 124.0, "PBE0-D3(BJ)": 119.3, "r²SCAN-D4": 108.4, "LC-ωPBE-D3(BJ)": 123.5, "CCSD(T)": 132.1, "ωB97M-V in C-PCM": 129.8}, {"member": "SiF₃–CH₃", "note": "Associative.", "ωB97M-V": 123.8, "PBE0-D3(BJ)": 131.6, "r²SCAN-D4": 121.1, "LC-ωPBE-D3(BJ)": 126.9, "CCSD(T)": 136.5, "ωB97M-V in C-PCM": 139.5}], "agreement": {"margin": 4.0, "all methods": {"on_each_member's_sign": {"agree": 4, "disagree": 0}, "on_each_pair's_order": {"agree": 3, "disagree": 0, "too_close_to_tell": 3}}, "PBE0-D3(BJ) against ωB97M-V": {"on_each_member's_sign": {"agree": 4, "disagree": 0}, "on_each_pair's_order": {"agree": 5, "disagree": 0, "too_close_to_tell": 1}, "mean_difference": 4.4, "mean_absolute_difference_as_percent_of_the_mean_size": 5.1, "mean_absolute_difference_in_changes_between_members_as_percent_of_their_mean_size": 53.9}, "r²SCAN-D4 against ωB97M-V": {"on_each_member's_sign": {"agree": 4, "disagree": 0}, "on_each_pair's_order": {"agree": 4, "disagree": 0, "too_close_to_tell": 2}, "mean_difference": -5.4, "mean_absolute_difference_as_percent_of_the_mean_size": 5.0, "mean_absolute_difference_in_changes_between_members_as_percent_of_their_mean_size": 77.4}, "LC-ωPBE-D3(BJ) against ωB97M-V": {"on_each_member's_sign": {"agree": 4, "disagree": 0}, "on_each_pair's_order": {"agree": 4, "disagree": 0, "too_close_to_tell": 2}, "mean_difference": 3.9, "mean_absolute_difference_as_percent_of_the_mean_size": 3.1, "mean_absolute_difference_in_changes_between_members_as_percent_of_their_mean_size": 41.3}, "CCSD(T) against ωB97M-V": {"on_each_member's_sign": {"agree": 4, "disagree": 0}, "on_each_pair's_order": {"agree": 4, "disagree": 0, "too_close_to_tell": 2}, "mean_difference": 8.58, "mean_absolute_difference_as_percent_of_the_mean_size": 6.5, "mean_absolute_difference_in_changes_between_members_as_percent_of_their_mean_size": 44.7}, "ωB97M-V in C-PCM against ωB97M-V": {"on_each_member's_sign": {"agree": 4, "disagree": 0}, "on_each_pair's_order": {"agree": 4, "disagree": 0, "too_close_to_tell": 2}, "mean_difference": 8.03, "mean_absolute_difference_as_percent_of_the_mean_size": 6.1, "mean_absolute_difference_in_changes_between_members_as_percent_of_their_mean_size": 54.0}}}, {"quantity": "the path's highest free energy above the separate reactants at 25 °C, in kJ/mol", "methods_and_checks": ["Each cluster is a free molecule, whose name gives the bond that breaks after a dash, or as atoms 1 and 2 of its SMILES, and one step's rate isn't a film's etch rate. The functionals' values are def2-TZVPD single points by PySCF 2.15.1, in SMD water unless another continuum is named, on B3LYP-D4's structures, which a learned potential proposed, and with B3LYP-D4's vibrations. Any CCSD(T) is Psi4 1.11's DLPNO, with MP2's correction to the basis limit and ωB97M-V's solvation. The separate reactants are the cluster alone, and the etchant with its waters, each at 1 mol/L but for water, which is pure. Every method's barrier is along the path whose top is the lowest found by ωB97M-V, though it may start from a minimum beside that path, and every method's highest free energy is on that same path, which needn't be the lowest by the other methods. These calculations missed their check against measurements. ωB97M-V's barriers are 13 kJ/mol (17%) off on average for molecules in water, and order 49 of 53 clearly different pairs rightly, but its differences are about as far off as the measured ones are large. Against films' etch rates it's 27 kJ/mol (30%) off for Si, Ge and their compounds, and 44 (54%) too low for metals' oxides. It orders only 24 of 35 clear pairs of films rightly, and wrongly makes nitride faster than silica in dilute HF, and Ge slower than Si in H₂O₂."], "members": [{"member": "Si(OH)₃–CH₃", "ωB97M-V": 132.1, "PBE0-D3(BJ)": 135.1, "r²SCAN-D4": 127.8, "LC-ωPBE-D3(BJ)": 145.3, "CCSD(T)": 136.1, "ωB97M-V in C-PCM": 128.1}, {"member": "Si(OH)₂F–CH₃", "ωB97M-V": 122.5, "PBE0-D3(BJ)": 124.9, "r²SCAN-D4": 112.7, "LC-ωPBE-D3(BJ)": 128.1, "CCSD(T)": 132.3, "ωB97M-V in C-PCM": 124.5}, {"member": "Si(OH)F₂–CH₃", "ωB97M-V": 95.1, "PBE0-D3(BJ)": 97.4, "r²SCAN-D4": 84.5, "LC-ωPBE-D3(BJ)": 99.0, "CCSD(T)": 106.9, "ωB97M-V in C-PCM": 92.9}, {"member": "SiF₃–CH₃", "ωB97M-V": 73.5, "PBE0-D3(BJ)": 88.3, "r²SCAN-D4": 76.8, "LC-ωPBE-D3(BJ)": 79.8, "CCSD(T)": 91.1, "ωB97M-V in C-PCM": 82.0}], "agreement": {"margin": 4.0, "all methods": {"on_each_member's_sign": {"agree": 4, "disagree": 0}, "on_each_pair's_order": {"agree": 5, "disagree": 0, "too_close_to_tell": 1}}, "PBE0-D3(BJ) against ωB97M-V": {"on_each_member's_sign": {"agree": 4, "disagree": 0}, "on_each_pair's_order": {"agree": 6, "disagree": 0}, "mean_difference": 5.63, "mean_absolute_difference_as_percent_of_the_mean_size": 5.3, "mean_absolute_difference_in_changes_between_members_as_percent_of_their_mean_size": 18.7}, "r²SCAN-D4 against ωB97M-V": {"on_each_member's_sign": {"agree": 4, "disagree": 0}, "on_each_pair's_order": {"agree": 6, "disagree": 0}, "mean_difference": -5.35, "mean_absolute_difference_as_percent_of_the_mean_size": 6.6, "mean_absolute_difference_in_changes_between_members_as_percent_of_their_mean_size": 23.2}, "LC-ωPBE-D3(BJ) against ωB97M-V": {"on_each_member's_sign": {"agree": 4, "disagree": 0}, "on_each_pair's_order": {"agree": 6, "disagree": 0}, "mean_difference": 7.25, "mean_absolute_difference_as_percent_of_the_mean_size": 6.9, "mean_absolute_difference_in_changes_between_members_as_percent_of_their_mean_size": 14.1}, "CCSD(T) against ωB97M-V": {"on_each_member's_sign": {"agree": 4, "disagree": 0}, "on_each_pair's_order": {"agree": 5, "disagree": 0, "too_close_to_tell": 1}, "mean_difference": 10.8, "mean_absolute_difference_as_percent_of_the_mean_size": 10.2, "mean_absolute_difference_in_changes_between_members_as_percent_of_their_mean_size": 21.1}, "ωB97M-V in C-PCM against ωB97M-V": {"on_each_member's_sign": {"agree": 4, "disagree": 0}, "on_each_pair's_order": {"agree": 5, "disagree": 0, "too_close_to_tell": 1}, "mean_difference": 1.08, "mean_absolute_difference_as_percent_of_the_mean_size": 3.9, "mean_absolute_difference_in_changes_between_members_as_percent_of_their_mean_size": 20.5}}}]}